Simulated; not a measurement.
{"material": "Fddd Sc₂Te₃(001) on P-4m2 AlGaAs₂(100) [zincblende (110)]", "family": "junctions of semiconductors and insulators", "design": {"substrate": "AlGaAs2", "film": "Sc2Te3", "fit": 1}, "method": "One abrupt interface between two stoichiometric slabs in vacuum, at 0 K, with the film strained to the substrate. Indices are on the axes of each space group's standard setting. Each crystal was relaxed beforehand in r²SCAN+rVV10 in VASP. The learned potential PET-MAD ranked its faces and endings, and with D3 chose the arrangement, and but for magnetic metals and some other magnets set the film's thinning and inner displacements and each slab's far face, which DFT holds as they are. r²SCAN+rVV10 in our DFT code (PAW, 480 eV, dipole correction) relaxed up to 6 Å on each side of the interface, and the same atoms of each slab alone, for up to three pairs of endings. The values are those of the pair with the highest work of separation less the cost of its two cuts, which is the potential's less what the bare slabs gain in DFT. Band edges are those of the unstrained bulk crystals in HSE06, plus any spin–orbit shift from r²SCAN in VASP, lined up by the atoms' potentials in each slab's middle, and followed to the interface along any field there.", "check_against_measurements": {"summary": "The valence offsets were compared with published measurements on 103 pairs, whatever face was measured, and the conduction offsets on 40, many of them derived from measured gaps. They were 0.91 and 0.93 eV off (root mean square). Half of the valence offsets were within 0.38 eV, but 19 missed by over 1 eV, and the worst by 3.9 eV. Sorted afterwards, those with a face that is said to be made neutral by a partly filled plane, or with a warning of a field, did no better than predicting no change, and those with a gap of over 6 eV were about 1.2 eV off. The work and the dipole are unchecked. About a fifth of the library was added after this comparison: most of its magnets, ordered alloys and semimetals, every crystal of over 24 atoms, and those with Pr, Nd or a noble gas.", "properties": {"valence offset": {"bar": "missed, with a mean error in a change of 0.92 eV, against a bar of 0.35 and 1.76 for predicting no change", "least_change_taken_as_resolved": "0.95 eV"}, "conduction offset": {"bar": "missed, with a mean error in a change of 0.70 eV, against a bar of 0.35 and 1.42 for predicting no change", "least_change_taken_as_resolved": "0.95 eV"}}}, "warnings": ["AlGaAs₂ is a small ordered cell, which stands for a crystal whose mixed atoms are usually disordered. Its gap and band edges may differ from a random one's by a few tenths of an eV.", "Nothing tests whether the two crystals would react, or whether this interface could be grown. Other faces, endings or oxygen contents can give very different values."], "caution": "Some of these results are doubtful; see the notes after them.", "substrate": {"formula": "AlGaAs2", "space_group": "P-4m2", "lattice_lengths_A": [3.996, 3.996, 5.672], "face": "(100)", "cells_in_the_ending": 1, "outer_planes_before_relaxing": "AlAs, GaAs at 2.0 Å", "hse06_gap_eV": 1.75, "r2scan_rvv10_gap_without_spin_orbit_coupling_eV": 1.46, "spin_orbit_coupling_included": true, "bare_ionisation_energy_eV": 5.42, "bare_electron_affinity_eV": 3.67}, "film": {"formula": "Sc2Te3", "space_group": "Fddd", "lattice_lengths_A": [8.261, 11.688, 24.725], "face": "(001)", "cells_in_the_ending": 1, "outer_planes_before_relaxing": "ScTe₂, Sc₂Te₂ at 2.1 Å", "note": "The lattice lengths are the unstrained crystal's, and the bare levels the strained film's.", "hse06_gap_eV": 0.33, "r2scan_rvv10_gap_without_spin_orbit_coupling_eV": 0.25, "spin_orbit_coupling_included": true, "bare_ionisation_energy_eV": 4.63, "bare_electron_affinity_eV": 4.3}, "fit": "1 cell of Sc₂Te₃(001) on 2 of AlGaAs₂(100), with [1-10] along [011], in 45.3 Å² and 88 atoms; the film is strained by −2.9% and −3.3% in the plane and +1.8% along its normal", "values": {"valence_offset_eV": 0.54, "conduction_offset_eV": -0.89, "work_of_separation_J_per_m2": 1.14, "shortest_distance_across_A": 2.65, "interface_dipole_eV": -0.25, "alignment": "straddling (type I), with the lower conduction edge in Sc₂Te₃ and the higher valence edge in Sc₂Te₃"}, "standard_errors": {}, "definitions": {"valence_offset_eV": "The film's valence edge less the substrate's.", "conduction_offset_eV": "The film's conduction edge less the substrate's.", "work_of_separation_J_per_m2": "The energy to part the interface into two relaxed slabs, with the film still strained.", "shortest_distance_across_A": "The shortest distance between an atom of the substrate and one of the film.", "interface_dipole_eV": "How far joining raises the film's levels against the substrate's, from where a common vacuum level puts them."}, "search": ["the learned potential PET-MAD, with D3's dispersion, relaxed 32 placings of 2 pairs of endings, and has a work of separation of 1.16 J/m² for this one", "AlGaAs₂ ends, before relaxing and in one cell of its face, in AlAs, GaAs at 2.0 Å", "Sc₂Te₃ ends, before relaxing and in one cell of its face, in ScTe₂, Sc₂Te₂ at 2.1 Å", "AlGaAs₂'s indices are on its ordered cell's axes, and its (100) is the (110) face of its parent zincblende"], "other_endings": ["in the same DFT with AlGaAs₂ ending in GaAs, AlAs at 2.0 Å, which ranks 0.14 J/m² behind: valence offset +0.69 eV, conduction offset −0.73 eV, dipole −0.18 eV and work of separation 1.00 J/m² (its joined cell's furthest atom, of Ga, moved 0.36 Å)"], "bonding": "shortest distance across 2.65 Å (Te–Al, the film's atom first); contacts within 1.17 times their covalent radii and 0.7 Å of both atoms' shortest: Te–Al 4.4 per nm² at 2.65–2.75 Å, Sc–As 4.4 per nm² at 2.81 Å, Sc–Al 2.2 per nm² at 2.98 Å", "structure": {"cell_A": [[3.996, 5.672, 0.0], [-3.996, 5.672, 0.0], [0.0, 0.0, 60.48]], "symbols": "Ga As Al As Ga As Al As Ga As Al As Ga As Al As Ga As Al As Ga As Al As Ga As Al As Ga As Al As Ga As Al As Ga As Al As Ga As Al As Ga As Al As Te Te Sc Sc Te Te Sc Sc Te Te Te Te Sc Sc Te Te Sc Sc Te Te Te Te Sc Sc Te Te Sc Sc Te Te Te Te Sc Sc Te Te Sc Sc Te Te", "substrate_atoms": 48, "positions_from_the_learned_potential_A": [[-0.0, 10.93, 7.22], [1.99, 4.08, 6.53], [2.0, 2.85, 8.66], [-0.0, 1.43, 8.77], [0.0, 11.33, 10.77], [2.0, 4.22, 10.73], [2.0, 2.84, 12.75], [0.0, 1.42, 12.75], [0.0, 0.0, 14.75], [2.0, 4.25, 14.75], [2.0, 2.84, 16.75], [0.0, 1.42, 16.75], [0.0, 0.0, 18.74], [2.0, 4.25, 18.74], [2.0, 2.84, 20.74], [0.0, 1.42, 20.74], [0.0, 0.0, 22.74], [2.0, 4.25, 22.74], [2.0, 2.84, 24.72], [0.02, 1.42, 24.75], [-3.92, 5.68, 26.78], [2.0, 4.36, 26.63], [-2.0, 8.48, 28.44], [0.08, 1.31, 28.85], [-0.0, 5.25, 7.22], [-2.0, 4.08, 6.53], [-2.0, 2.85, 8.66], [-0.0, 7.1, 8.77], [0.0, 5.65, 10.77], [-2.0, 4.22, 10.73], [-2.0, 2.84, 12.75], [0.0, 7.09, 12.75], [0.0, 5.67, 14.75], [-2.0, 4.25, 14.75], [-2.0, 2.84, 16.75], [0.0, 7.09, 16.75], [0.0, 5.67, 18.74], [-2.0, 4.25, 18.74], [-2.0, 2.84, 20.74], [0.0, 7.09, 20.74], [0.0, 5.67, 22.74], [-2.0, 4.25, 22.74], [2.0, 8.48, 24.73], [-0.02, 7.09, 24.75], [-0.07, 5.68, 26.78], [-2.0, 4.17, 26.76], [2.0, 8.27, 28.67], [-0.09, 6.98, 28.84], [-0.01, 1.02, 53.95], [-0.0, 6.9, 53.95], [-0.0, 9.64, 53.39], [-2.0, 6.8, 51.86], [1.85, 3.96, 51.63], [-1.86, 3.97, 51.63], [1.99, 6.8, 51.85], [-0.0, 9.63, 49.63], [-0.01, 6.77, 49.69], [0.0, 1.16, 49.69], [-1.99, 4.01, 47.59], [1.98, 3.91, 47.59], [2.0, 6.79, 47.57], [-0.01, 9.63, 45.51], [0.04, 1.12, 45.49], [-0.05, 6.79, 45.49], [-0.0, 3.96, 45.48], [2.0, 6.8, 43.42], [2.01, 3.92, 43.39], [-2.01, 4.0, 43.39], [-0.02, 6.84, 41.3], [0.01, 1.08, 41.3], [-0.0, 3.96, 41.27], [1.99, 6.8, 39.22], [-2.04, 3.96, 39.2], [2.04, 3.96, 39.19], [-2.0, 6.79, 39.18], [-0.0, 3.96, 37.12], [-0.02, 1.08, 37.1], [0.01, 6.84, 37.1], [2.03, 4.01, 35.05], [-2.01, 3.91, 35.02], [-2.0, 6.79, 35.0], [0.03, 3.94, 32.97], [0.07, 6.79, 32.96], [-0.06, 1.12, 32.96], [-0.03, 9.61, 32.93], [-1.99, 6.84, 30.91], [-1.99, 4.0, 30.91], [2.0, 4.13, 30.83]], "relaxed_positions_A": [[-0.0, 10.93, 7.22], [1.99, 4.08, 6.53], [2.0, 2.85, 8.66], [-0.0, 1.43, 8.77], [0.0, 11.33, 10.77], [2.0, 4.22, 10.73], [2.0, 2.84, 12.75], [0.0, 1.42, 12.75], [0.0, 0.0, 14.75], [2.0, 4.25, 14.75], [2.0, 2.84, 16.75], [0.0, 1.42, 16.75], [0.0, 0.0, 18.74], [2.0, 4.25, 18.74], [2.0, 2.84, 20.74], [0.0, 1.42, 20.74], [0.0, 0.0, 22.74], [2.0, 4.25, 22.74], [2.0, 2.85, 24.72], [0.02, 1.41, 24.75], [-3.92, 5.68, 26.78], [2.0, 4.38, 26.64], [-2.0, 8.47, 28.42], [0.08, 1.31, 28.85], [-0.0, 5.25, 7.22], [-2.0, 4.08, 6.53], [-2.0, 2.85, 8.66], [-0.0, 7.1, 8.77], [0.0, 5.65, 10.77], [-2.0, 4.22, 10.73], [-2.0, 2.84, 12.75], [0.0, 7.09, 12.75], [0.0, 5.67, 14.75], [-2.0, 4.25, 14.75], [-2.0, 2.84, 16.75], [0.0, 7.09, 16.75], [0.0, 5.67, 18.74], [-2.0, 4.25, 18.74], [-2.0, 2.84, 20.74], [0.0, 7.09, 20.74], [0.0, 5.67, 22.74], [-2.0, 4.25, 22.74], [2.0, 8.48, 24.73], [-0.02, 7.08, 24.75], [-0.07, 5.68, 26.78], [-2.0, 4.17, 26.77], [2.0, 8.27, 28.67], [-0.08, 6.98, 28.85], [-0.01, 1.02, 54.01], [-0.0, 6.9, 54.01], [-0.0, 9.63, 53.44], [-2.0, 6.79, 51.92], [1.85, 3.95, 51.69], [-1.86, 3.96, 51.68], [1.99, 6.79, 51.9], [-0.0, 9.63, 49.68], [-0.01, 6.76, 49.74], [0.0, 1.15, 49.74], [-1.99, 4.0, 47.65], [1.98, 3.91, 47.65], [2.0, 6.79, 47.62], [-0.01, 9.62, 45.56], [0.04, 1.12, 45.54], [-0.05, 6.79, 45.55], [-0.0, 3.95, 45.53], [2.0, 6.79, 43.47], [2.01, 3.91, 43.44], [-2.01, 4.0, 43.45], [-0.02, 6.84, 41.35], [0.01, 1.08, 41.35], [-0.0, 3.96, 41.32], [1.99, 6.79, 39.27], [-2.04, 3.95, 39.25], [2.04, 3.96, 39.25], [-2.0, 6.79, 39.23], [-0.0, 3.95, 37.17], [-0.02, 1.07, 37.15], [0.01, 6.84, 37.15], [2.02, 4.0, 35.07], [-2.01, 3.91, 35.05], [-2.0, 6.78, 35.03], [0.03, 3.94, 32.99], [0.05, 6.79, 32.98], [-0.05, 1.11, 32.98], [-0.02, 9.61, 32.96], [-2.0, 6.82, 30.9], [-1.99, 3.98, 30.93], [2.0, 4.1, 30.85]], "largest_force_eV_per_A": 0.022}, "notes_on_the_results": {"known_limit": "Under AlGaAs₂(100), the ordered cell's planes have unlike shares of its two mixed elements, where a random alloy's are alike. So the bare levels and the values there belong to that ordering and ending, and needn't be the alloy's.", "warnings": ["r²SCAN all but closes Sc₂Te₃'s gap, so its edges are less sure."]}, "run_times": ["structure search with the learned potential PET-MAD and D3 (88 atoms): 134 s on 16 vCPUs (AMD EPYC).", "r²SCAN+rVV10 potentials and edges of a bulk crystal in our DFT code, 2 runs (4 to 20 atoms): 7 to 26 s each on 16 vCPUs (Intel Xeon).", "HSE06 band edges of a bulk crystal in our DFT code (4 atoms): 9 s on 16 vCPUs (AMD EPYC).", "HSE06 band edges of a bulk crystal in our DFT code (20 atoms): 36 s on 60 vCPUs (AMD EPYC).", "r²SCAN+rVV10 relaxation of a slab in our DFT code, 5 runs (40 to 88 atoms): 73 to 390 s each on 16 vCPUs (AMD EPYC, Intel Xeon).", "r²SCAN+rVV10 single point of a slab in our DFT code, 5 runs (40 to 88 atoms): 27 to 127 s each on 16 vCPUs (AMD EPYC, Intel Xeon)."]}